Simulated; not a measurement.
{"material": "P6₃/mmc LiO(10-12) on P4/nmm AgLaOS(001)", "family": "junctions of semiconductors and insulators", "design": {"substrate": "AgLaOS", "film": "LiO", "fit": 1}, "method": "One abrupt interface between two stoichiometric slabs in vacuum, at 0 K, with the film strained to the substrate. Indices are on the axes of each space group's standard setting. Each crystal was relaxed beforehand in r²SCAN+rVV10 in VASP. The learned potential PET-MAD ranked its faces and endings, and with D3 chose the arrangement, and but for magnetic metals and some other magnets set the film's thinning and inner displacements and each slab's far face, which DFT holds as they are. r²SCAN+rVV10 in our DFT code (PAW, 480 eV, dipole correction) relaxed up to 6 Å on each side of the interface, and the same atoms of each slab alone, for up to three pairs of endings. The values are those of the pair with the highest work of separation less the cost of its two cuts, which is the potential's less what the bare slabs gain in DFT. Band edges are those of the unstrained bulk crystals in HSE06, plus any spin–orbit shift from r²SCAN in VASP, lined up by the atoms' potentials in each slab's middle, and followed to the interface along any field there.", "check_against_measurements": {"summary": "The valence offsets were compared with published measurements on 103 pairs, whatever face was measured, and the conduction offsets on 40, many of them derived from measured gaps. They were 0.91 and 0.93 eV off (root mean square). Half of the valence offsets were within 0.38 eV, but 19 missed by over 1 eV, and the worst by 3.9 eV. Sorted afterwards, those with a face that is said to be made neutral by a partly filled plane, or with a warning of a field, did no better than predicting no change, and those with a gap of over 6 eV were about 1.2 eV off. The work and the dipole are unchecked. About a fifth of the library was added after this comparison: most of its magnets, ordered alloys and semimetals, every crystal of over 24 atoms, and those with Pr, Nd or a noble gas.", "properties": {"valence offset": {"bar": "missed, with a mean error in a change of 0.92 eV, against a bar of 0.35 and 1.76 for predicting no change", "least_change_taken_as_resolved": "0.95 eV"}, "conduction offset": {"bar": "missed, with a mean error in a change of 0.70 eV, against a bar of 0.35 and 1.42 for predicting no change", "least_change_taken_as_resolved": "0.95 eV"}}}, "warnings": ["Nothing tests how far the two crystals would react in time, or whether this interface could be grown. Other faces, endings or oxygen contents can give very different values."], "caution": "Some of these results are doubtful; see the notes after them.", "substrate": {"formula": "AgLaOS", "space_group": "P4/nmm", "lattice_lengths_A": [4.052, 4.052, 9.009], "face": "(001)", "cells_in_the_ending": 1, "outer_planes_before_relaxing": "Ag, S at 1.7 Å (the cut goes through a plane of Ag₂, and leaves it partly filled, with Ag)", "on_the_relaxed_bare_face": "each element's outermost atom lies at a depth of 0.0 Å for S, 1.1 Å for Ag, 4.1 Å for La and 5.3 Å for O", "hse06_gap_eV": 2.39, "r2scan_rvv10_gap_without_spin_orbit_coupling_eV": 1.77, "spin_orbit_coupling_included": true, "bare_ionisation_energy_eV": 6.1, "bare_electron_affinity_eV": 3.71}, "film": {"formula": "LiO", "space_group": "P6_3/mmc", "lattice_lengths_A": [3.1, 3.1, 7.562], "face": "(10-12)", "cells_in_the_ending": 1, "outer_planes_before_relaxing": "O, LiO at 0.6 Å, Li₂O at 0.8 Å, Li at 1.2 Å", "on_the_relaxed_bare_face": "each element's outermost atom lies at a depth of 0.0 Å for O and 0.2 Å for Li", "note": "The lattice lengths are the unstrained crystal's, and the bare levels the strained film's.", "hse06_gap_eV": 4.36, "r2scan_rvv10_gap_without_spin_orbit_coupling_eV": 2.72, "spin_orbit_coupling_included": false, "bare_ionisation_energy_eV": 6.25, "bare_electron_affinity_eV": 1.89}, "fit": "3 cells of LiO(10-12) on 5 of AgLaOS(001), with [10-1-1] along [120], in 82.1 Å² and 272 atoms; the film is strained by −2.3% and −2.6% in the plane and +1.7% along its normal", "values": {"valence_offset_eV": -1.29, "conduction_offset_eV": 0.68, "work_of_separation_J_per_m2": 0.97, "shortest_distance_across_A": 2.3, "interface_dipole_eV": -1.15, "alignment": "straddling (type I), with the lower conduction edge in AgLaOS and the higher valence edge in AgLaOS"}, "standard_errors": {}, "definitions": {"valence_offset_eV": "The film's valence edge less the substrate's.", "conduction_offset_eV": "The film's conduction edge less the substrate's.", "work_of_separation_J_per_m2": "The energy to part the interface into two relaxed slabs, with the film still strained.", "shortest_distance_across_A": "The shortest distance between an atom of the substrate and one of the film.", "interface_dipole_eV": "How far joining raises the film's levels against the substrate's, from where a common vacuum level puts them."}, "search": ["the learned potential PET-MAD, with D3's dispersion, relaxed 48 placings of 2 pairs of endings, and has a work of separation of 1.07 J/m² for this one", "AgLaOS ends, before relaxing and in one cell of its face, in Ag, S at 1.7 Å (the cut goes through a plane of Ag₂, and leaves it partly filled, with Ag)", "LiO ends, before relaxing and in one cell of its face, in O, LiO at 0.6 Å, Li₂O at 0.8 Å, Li at 1.2 Å"], "other_endings": ["in the same DFT with LiO ending in LiO, Li at 0.4 Å, O at 1.2 Å, O at 1.7 Å (the cut goes through a plane of Li₂O₂, and leaves it partly filled, with LiO), which ranks 0.31 J/m² behind: valence offset −0.51 eV, conduction offset +1.46 eV, dipole −2.04 eV and work of separation 0.69 J/m², with a bare ionisation energy of 4.57 eV for LiO and O–Ag nearest across (its joined cell's furthest atom, of Ag, moved 2.61 Å; less sure, for a rearranged joined cell and a rearranged bare slab)"], "bonding": "shortest distance across 2.30 Å (O–Ag, the film's atom first); contacts within 1.17 times their covalent radii and 0.7 Å of both atoms' shortest: O–Ag 6.1 per nm² at 2.30–2.46 Å, Li–S 4.9 per nm² at 2.50–2.71 Å, Li–Ag 11.0 per nm² at 2.71–3.11 Å", "structure": {"cell_A": [[4.052, 8.104, 0.0], [-8.104, 4.052, 0.0], [0.0, 0.0, 50.4]], "symbols": "Ag S La O O La S Ag Ag S La O O La S Ag Ag S La O O La S Ag Ag S La O O La S Ag Ag S La O O La S Ag Ag S La O O La S Ag Ag S La O O La S Ag Ag S La O O La S Ag Ag S La O O La S Ag Ag S La O O La S Ag O Li O Li Li O Li O O Li O Li Li O Li O O Li O Li Li O Li O O Li O Li Li O Li O O Li O Li Li O Li O O Li O Li Li O Li O O Li O Li Li O Li O O Li O Li Li O Li O O Li O Li Li O Li O O Li O Li Li O Li O O Li O Li Li O Li O O Li O Li Li O Li O O Li O Li Li O Li O O Li O Li Li O Li O O Li O Li Li O Li O O Li O Li Li O Li O O Li O Li Li O Li O O Li O Li Li O Li O O Li O Li Li O Li O O Li O Li Li O Li O O Li O Li Li O Li O O Li O Li Li O Li O O Li O Li Li O Li O O Li O Li Li O Li O", "substrate_atoms": 80, "positions_from_the_learned_potential_A": [[-4.05, 4.05, 7.41], [-4.06, 6.07, 8.62], [-2.03, 4.05, 10.27], [-4.05, 4.05, 11.46], [-2.03, 6.08, 11.48], [-4.05, 6.08, 12.71], [-2.03, 4.05, 14.25], [-4.05, 4.05, 15.99], [-2.03, 6.08, 15.99], [-4.05, 6.08, 17.72], [-2.03, 4.05, 19.26], [-4.06, 4.06, 20.41], [-2.01, 6.1, 20.51], [-4.07, 6.09, 21.67], [-2.05, 3.98, 23.15], [-2.19, 6.02, 24.33], [-4.05, 8.1, 7.41], [-4.06, 10.12, 8.62], [-2.03, 8.1, 10.27], [-4.05, 8.1, 11.46], [-2.03, 10.13, 11.48], [-4.05, 10.13, 12.71], [-2.03, 8.1, 14.25], [-4.05, 8.1, 15.99], [-2.03, 10.13, 15.99], [-4.05, 10.13, 17.72], [-2.03, 8.1, 19.26], [-4.03, 8.11, 20.46], [-2.04, 10.11, 20.47], [-4.06, 10.09, 21.74], [-2.1, 8.34, 23.62], [-1.34, 10.41, 24.67], [-4.05, 12.15, 7.41], [-0.01, 2.02, 8.62], [-6.08, 4.05, 10.27], [4.05, 8.1, 11.46], [-6.08, 6.08, 11.48], [-0.0, 2.03, 12.71], [-6.08, 4.05, 14.25], [0.0, 0.0, 15.99], [-6.08, 6.08, 15.99], [-0.0, 2.03, 17.72], [-6.08, 4.05, 19.26], [4.02, 8.1, 20.5], [-6.08, 6.09, 20.42], [0.04, 2.08, 21.69], [-6.07, 4.09, 23.02], [-5.77, 6.09, 24.56], [0.0, 4.05, 7.41], [-0.01, 6.07, 8.62], [2.02, 4.05, 10.27], [-0.0, 4.05, 11.46], [2.03, 6.08, 11.48], [-0.0, 6.08, 12.71], [2.03, 4.05, 14.25], [-0.0, 4.05, 15.99], [2.03, 6.08, 15.99], [-0.0, 6.08, 17.72], [2.03, 4.05, 19.26], [0.01, 4.07, 20.45], [2.03, 6.08, 20.53], [0.02, 6.04, 21.77], [-6.04, 8.07, 23.24], [-4.08, 12.09, 24.38], [0.0, 8.1, 7.41], [-0.01, 10.12, 8.62], [2.02, 8.1, 10.27], [-0.0, 8.1, 11.46], [-2.03, 2.03, 11.48], [-4.05, 2.03, 12.71], [2.03, 8.1, 14.25], [-0.0, 8.1, 15.99], [-2.03, 2.03, 15.99], [-4.05, 2.03, 17.72], [2.03, 8.1, 19.26], [0.02, 8.09, 20.55], [-2.02, 2.02, 20.5], [-4.07, 2.04, 21.67], [1.65, 7.5, 24.19], [-2.33, 1.87, 24.31], [-3.33, 6.82, 42.99], [-2.9, 11.06, 42.78], [-7.86, 4.51, 42.47], [-5.81, 5.22, 42.33], [-2.61, 8.25, 42.02], [-3.91, 5.65, 42.21], [-4.77, 7.3, 42.05], [-4.4, 11.44, 41.69], [-4.02, 8.8, 40.84], [-5.0, 3.48, 40.55], [-5.85, 5.15, 40.19], [-3.87, 5.73, 40.17], [-3.2, 10.44, 40.06], [-4.59, 7.66, 40.02], [-5.45, 9.31, 39.66], [-6.41, 4.03, 39.33], [-2.01, 9.46, 38.71], [-5.67, 5.52, 38.28], [1.57, 3.15, 37.99], [-4.54, 7.77, 37.91], [-5.21, 3.05, 37.91], [-2.54, 8.34, 37.82], [-3.41, 10.03, 37.54], [-7.03, 6.1, 37.07], [-2.71, 11.48, 36.52], [-3.64, 6.2, 36.06], [-4.51, 7.89, 35.77], [-2.51, 8.45, 35.68], [-5.88, 5.08, 35.68], [-3.21, 10.37, 35.6], [-4.08, 12.06, 35.31], [-5.0, 6.78, 34.84], [-4.74, 4.06, 34.3], [-4.31, 8.23, 33.83], [2.93, 5.87, 33.54], [-3.18, 10.49, 33.45], [-3.85, 5.76, 33.45], [-5.23, 2.95, 33.37], [-6.1, 4.64, 33.08], [-5.68, 8.81, 32.62], [-5.41, 6.09, 32.07], [-2.28, 8.92, 31.6], [-3.15, 10.6, 31.32], [-5.2, 3.07, 31.23], [-4.52, 7.8, 31.23], [-5.91, 4.99, 31.15], [-6.78, 6.67, 30.86], [-3.68, 9.48, 30.42], [-3.34, 6.79, 29.8], [-2.95, 10.97, 29.49], [-7.83, 4.54, 29.12], [-5.86, 5.14, 29.09], [-2.51, 8.49, 29.05], [-3.91, 5.67, 28.92], [-4.73, 7.41, 28.59], [3.73, 7.47, 28.29], [-3.99, 8.83, 27.52], [-4.95, 3.53, 27.24], [-5.81, 5.21, 26.71], [1.49, 3.14, 26.96], [-3.19, 10.55, 27.19], [-4.64, 7.75, 26.64], [2.37, 5.01, 25.52], [-6.45, 3.92, 26.26], [-0.63, 5.46, 42.99], [-0.2, 9.71, 42.78], [-5.16, 3.16, 42.47], [-3.11, 3.87, 42.33], [0.09, 6.9, 42.02], [-1.21, 4.3, 42.21], [-2.07, 5.95, 42.05], [-1.69, 10.08, 41.69], [-1.32, 7.45, 40.84], [-2.29, 2.13, 40.55], [-3.15, 3.8, 40.19], [-1.17, 4.38, 40.17], [-0.5, 9.09, 40.06], [-1.89, 6.31, 40.02], [-2.75, 7.96, 39.66], [-3.7, 2.68, 39.33], [0.7, 8.11, 38.71], [-2.97, 4.17, 38.28], [-3.84, 5.85, 37.99], [-1.84, 6.42, 37.91], [-2.51, 1.69, 37.91], [0.16, 6.99, 37.82], [-0.71, 8.67, 37.54], [-4.33, 4.75, 37.07], [-0.01, 10.13, 36.52], [-0.94, 4.85, 36.06], [-1.81, 6.54, 35.77], [0.19, 7.1, 35.68], [-3.18, 3.73, 35.68], [-0.51, 9.02, 35.6], [-1.38, 10.71, 35.31], [-2.3, 5.43, 34.84], [-2.03, 2.71, 34.3], [-1.61, 6.88, 33.83], [-2.48, 8.57, 33.54], [-0.48, 9.14, 33.45], [-1.15, 4.41, 33.45], [-2.53, 1.6, 33.37], [-3.4, 3.29, 33.08], [-2.97, 7.46, 32.62], [-2.71, 4.74, 32.07], [0.42, 7.57, 31.6], [-0.45, 9.25, 31.32], [-2.5, 1.72, 31.23], [-1.82, 6.44, 31.23], [-3.2, 3.63, 31.15], [-4.07, 5.32, 30.86], [-0.98, 8.13, 30.42], [-0.64, 5.45, 29.83], [-0.24, 9.61, 29.48], [-5.15, 3.18, 29.11], [-3.15, 3.77, 29.03], [0.24, 7.12, 29.03], [-1.19, 4.34, 28.95], [-2.02, 6.03, 28.6], [-1.65, 10.13, 28.29], [-1.29, 7.49, 27.41], [-2.22, 2.21, 27.25], [-3.12, 3.87, 26.91], [-3.87, 5.7, 26.9], [-0.4, 9.22, 27.11], [-1.89, 6.3, 26.69], [-2.83, 7.97, 26.18], [-3.68, 2.65, 26.21], [-6.03, 8.17, 42.99], [2.51, 8.36, 42.78], [-2.45, 1.81, 42.47], [-0.41, 2.52, 42.33], [-5.31, 9.6, 42.02], [-6.61, 7.0, 42.21], [0.63, 4.6, 42.05], [1.01, 8.73, 41.69], [1.38, 6.1, 40.84], [-7.7, 4.83, 40.55], [-0.45, 2.45, 40.19], [-6.57, 7.08, 40.17], [2.2, 7.74, 40.06], [0.82, 4.96, 40.02], [-0.05, 6.61, 39.66], [-1.0, 1.33, 39.33], [-4.71, 10.81, 38.71], [-0.26, 2.82, 38.28], [-1.13, 4.5, 37.99], [0.87, 5.07, 37.91], [-7.91, 4.4, 37.91], [-5.24, 9.69, 37.82], [1.99, 7.32, 37.54], [-1.63, 3.4, 37.07], [2.69, 8.78, 36.52], [-6.34, 7.55, 36.06], [0.9, 5.19, 35.77], [-5.21, 9.81, 35.68], [-0.48, 2.38, 35.68], [2.19, 7.67, 35.6], [1.32, 9.36, 35.31], [0.4, 4.08, 34.84], [0.67, 1.36, 34.3], [1.09, 5.53, 33.83], [0.22, 7.22, 33.54], [2.22, 7.79, 33.45], [-6.55, 7.11, 33.45], [-7.94, 4.3, 33.37], [-0.7, 1.94, 33.08], [-0.27, 6.11, 32.62], [-0.0, 3.39, 32.07], [-4.98, 10.27, 31.6], [2.25, 7.9, 31.32], [-7.9, 4.42, 31.23], [0.88, 5.09, 31.23], [-0.5, 2.28, 31.15], [-1.37, 3.97, 30.86], [1.72, 6.78, 30.42], [-6.03, 8.15, 29.82], [2.46, 8.25, 29.46], [-2.45, 1.82, 29.12], [-0.46, 2.43, 29.04], [2.88, 5.77, 28.94], [-6.59, 7.03, 28.95], [0.66, 4.7, 28.62], [1.06, 8.79, 28.27], [1.38, 6.15, 27.55], [-7.65, 4.93, 27.24], [-0.37, 2.56, 26.99], [-1.14, 4.35, 26.82], [2.28, 7.85, 26.98], [0.84, 5.01, 26.7], [0.04, 6.61, 26.16], [-0.93, 1.41, 26.18]], "relaxed_positions_A": [[-4.05, 4.05, 7.41], [-4.06, 6.07, 8.62], [-2.03, 4.05, 10.27], [-4.05, 4.05, 11.46], [-2.03, 6.08, 11.48], [-4.05, 6.08, 12.71], [-2.03, 4.05, 14.25], [-4.05, 4.05, 15.99], [-2.03, 6.08, 15.99], [-4.05, 6.08, 17.72], [-2.03, 4.05, 19.26], [-4.07, 4.06, 20.43], [-2.01, 6.09, 20.53], [-4.08, 6.08, 21.69], [-2.05, 3.93, 23.23], [-2.12, 6.02, 24.34], [-4.05, 8.1, 7.41], [-4.06, 10.12, 8.62], [-2.03, 8.1, 10.27], [-4.05, 8.1, 11.46], [-2.03, 10.13, 11.48], [-4.05, 10.13, 12.71], [-2.03, 8.1, 14.25], [-4.05, 8.1, 15.99], [-2.03, 10.13, 15.99], [-4.05, 10.13, 17.72], [-2.03, 8.1, 19.26], [-4.03, 8.1, 20.47], [-2.04, 10.11, 20.47], [-4.05, 10.09, 21.75], [-2.13, 8.35, 23.7], [-1.36, 10.42, 24.72], [-4.05, 12.15, 7.41], [-0.01, 2.02, 8.62], [-6.08, 4.05, 10.27], [4.05, 8.1, 11.46], [-6.08, 6.08, 11.48], [0.0, 2.03, 12.71], [-6.08, 4.05, 14.25], [0.0, 0.0, 15.99], [-6.08, 6.08, 15.99], [0.0, 2.03, 17.72], [-6.08, 4.05, 19.26], [4.01, 8.1, 20.51], [-6.08, 6.09, 20.42], [0.04, 2.08, 21.7], [-6.1, 4.11, 23.07], [-5.85, 6.13, 24.64], [0.0, 4.05, 7.41], [-0.01, 6.07, 8.62], [2.02, 4.05, 10.27], [-0.0, 4.05, 11.46], [2.03, 6.08, 11.48], [0.0, 6.08, 12.71], [2.03, 4.05, 14.25], [0.0, 4.05, 15.99], [2.03, 6.08, 15.99], [0.0, 6.08, 17.72], [2.03, 4.05, 19.26], [0.01, 4.07, 20.45], [2.02, 6.09, 20.54], [0.03, 6.03, 21.77], [-6.05, 8.06, 23.24], [-4.1, 12.06, 24.42], [0.0, 8.1, 7.41], [-0.01, 10.12, 8.62], [2.02, 8.1, 10.27], [-0.0, 8.1, 11.46], [-2.03, 2.03, 11.48], [-4.05, 2.03, 12.71], [2.03, 8.1, 14.25], [0.0, 8.1, 15.99], [-2.03, 2.03, 15.99], [-4.05, 2.03, 17.72], [2.03, 8.1, 19.26], [0.02, 8.09, 20.57], [-2.03, 2.02, 20.5], [-4.08, 2.06, 21.67], [1.63, 7.46, 24.39], [-2.32, 1.81, 24.35], [-3.31, 6.83, 43.08], [-2.88, 11.07, 42.88], [-7.84, 4.53, 42.57], [-5.79, 5.24, 42.42], [-2.59, 8.27, 42.11], [-3.89, 5.66, 42.3], [-4.75, 7.32, 42.14], [-4.38, 11.45, 41.79], [-4.0, 8.82, 40.94], [-4.98, 3.5, 40.64], [-5.83, 5.17, 40.29], [-3.85, 5.74, 40.26], [-3.18, 10.46, 40.15], [-4.57, 7.68, 40.11], [-5.43, 9.32, 39.75], [-6.39, 4.05, 39.42], [-1.99, 9.47, 38.81], [-5.65, 5.53, 38.38], [1.59, 3.17, 38.09], [-4.52, 7.79, 38.0], [-5.19, 3.06, 38.0], [-2.52, 8.35, 37.92], [-3.39, 10.04, 37.63], [-7.01, 6.11, 37.16], [-2.69, 11.49, 36.62], [-3.62, 6.21, 36.15], [-4.49, 7.9, 35.86], [-2.49, 8.47, 35.77], [-5.86, 5.09, 35.77], [-3.19, 10.39, 35.69], [-4.06, 12.07, 35.4], [-4.98, 6.79, 34.93], [-4.72, 4.07, 34.39], [-4.29, 8.25, 33.92], [2.95, 5.88, 33.63], [-3.16, 10.5, 33.55], [-3.83, 5.78, 33.55], [-5.21, 2.97, 33.46], [-6.08, 4.65, 33.18], [-5.65, 8.83, 32.71], [-5.39, 6.1, 32.16], [-2.26, 8.93, 31.7], [-3.13, 10.62, 31.41], [-5.18, 3.08, 31.32], [-4.5, 7.81, 31.32], [-5.89, 5.0, 31.24], [-6.76, 6.68, 30.95], [-3.66, 9.5, 30.52], [-3.33, 6.79, 29.88], [-2.94, 10.96, 29.55], [-7.82, 4.54, 29.18], [-5.85, 5.14, 29.13], [-2.49, 8.47, 29.08], [-3.89, 5.68, 29.0], [-4.72, 7.39, 28.64], [3.74, 7.47, 28.35], [-3.97, 8.81, 27.56], [-4.94, 3.53, 27.28], [-5.81, 5.2, 26.75], [1.49, 3.13, 27.02], [-3.19, 10.53, 27.21], [-4.63, 7.73, 26.69], [2.35, 4.97, 25.53], [-6.45, 3.89, 26.3], [-0.61, 5.48, 43.08], [-0.18, 9.72, 42.88], [-5.14, 3.18, 42.57], [-3.09, 3.89, 42.42], [0.11, 6.92, 42.11], [-1.19, 4.31, 42.3], [-2.05, 5.97, 42.14], [-1.67, 10.1, 41.79], [-1.3, 7.47, 40.94], [-2.27, 2.15, 40.64], [-3.13, 3.82, 40.29], [-1.15, 4.39, 40.26], [-0.48, 9.11, 40.15], [-1.87, 6.33, 40.11], [-2.73, 7.97, 39.75], [-3.68, 2.7, 39.42], [0.72, 8.12, 38.81], [-2.95, 4.18, 38.38], [-3.82, 5.87, 38.09], [-1.82, 6.43, 38.0], [-2.49, 1.71, 38.0], [0.18, 7.0, 37.92], [-0.69, 8.69, 37.63], [-4.31, 4.76, 37.16], [0.01, 10.14, 36.62], [-0.92, 4.86, 36.15], [-1.79, 6.55, 35.86], [0.21, 7.12, 35.77], [-3.16, 3.74, 35.77], [-0.49, 9.04, 35.69], [-1.36, 10.72, 35.4], [-2.28, 5.44, 34.93], [-2.01, 2.72, 34.39], [-1.59, 6.9, 33.92], [-2.46, 8.58, 33.63], [-0.46, 9.15, 33.55], [-1.13, 4.42, 33.55], [-2.51, 1.61, 33.46], [-3.38, 3.3, 33.18], [-2.95, 7.48, 32.71], [-2.69, 4.75, 32.16], [0.44, 7.58, 31.7], [-0.43, 9.27, 31.41], [-2.48, 1.73, 31.32], [-1.8, 6.46, 31.32], [-3.18, 3.65, 31.24], [-4.05, 5.33, 30.95], [-0.96, 8.14, 30.52], [-0.64, 5.46, 29.92], [-0.22, 9.61, 29.54], [-5.14, 3.19, 29.17], [-3.13, 3.77, 29.07], [0.25, 7.12, 29.08], [-1.18, 4.34, 29.04], [-2.01, 6.02, 28.66], [-1.65, 10.13, 28.36], [-1.29, 7.49, 27.49], [-2.21, 2.19, 27.28], [-3.11, 3.86, 26.96], [-3.86, 5.7, 26.9], [-0.4, 9.21, 27.14], [-1.88, 6.31, 26.74], [-2.81, 7.96, 26.21], [-3.68, 2.65, 26.25], [-6.01, 8.18, 43.08], [2.53, 8.37, 42.88], [-2.43, 1.83, 42.57], [-0.39, 2.53, 42.42], [-5.29, 9.62, 42.11], [-6.59, 7.01, 42.3], [0.65, 4.61, 42.14], [1.03, 8.75, 41.79], [1.4, 6.11, 40.94], [-7.68, 4.85, 40.64], [-0.43, 2.47, 40.29], [-6.55, 7.09, 40.26], [2.22, 7.75, 40.15], [0.84, 4.98, 40.11], [-0.03, 6.62, 39.75], [-0.98, 1.34, 39.42], [-4.69, 10.82, 38.81], [-0.24, 2.83, 38.38], [-1.11, 4.52, 38.09], [0.89, 5.08, 38.0], [-7.89, 4.41, 38.0], [-5.22, 9.7, 37.92], [2.01, 7.34, 37.63], [-1.61, 3.41, 37.16], [2.71, 8.79, 36.62], [-6.32, 7.57, 36.15], [0.92, 5.2, 35.86], [-5.19, 9.82, 35.77], [-0.46, 2.39, 35.77], [2.21, 7.69, 35.69], [1.34, 9.37, 35.4], [0.42, 4.09, 34.93], [0.69, 1.37, 34.39], [1.11, 5.55, 33.92], [0.24, 7.23, 33.63], [2.24, 7.8, 33.55], [-6.53, 7.13, 33.55], [-7.92, 4.32, 33.46], [-0.68, 1.95, 33.18], [-0.25, 6.13, 32.71], [0.02, 3.4, 32.16], [-4.96, 10.28, 31.7], [2.27, 7.92, 31.41], [-7.88, 4.43, 31.32], [0.9, 5.11, 31.32], [-0.48, 2.3, 31.24], [-1.35, 3.98, 30.95], [1.74, 6.8, 30.52], [-6.01, 8.15, 29.9], [2.47, 8.25, 29.52], [-2.44, 1.83, 29.18], [-0.45, 2.42, 29.09], [2.89, 5.76, 28.98], [-6.58, 7.03, 29.04], [0.66, 4.69, 28.69], [1.07, 8.79, 28.33], [1.39, 6.15, 27.63], [-7.65, 4.91, 27.28], [-0.36, 2.56, 27.07], [-1.13, 4.33, 26.82], [2.28, 7.83, 26.99], [0.85, 5.0, 26.79], [0.04, 6.6, 26.26], [-0.91, 1.43, 26.22]], "largest_force_eV_per_A": 0.03}, "notes_on_the_results": {"warnings": ["AgLaOS's bare levels, and so the dipole, are those of its partly filled plane, and may be far from a real surface's. So may the line-up, where the crystals hardly bond.", "The joined cell has rearranged, moving an atom of Ag in AgLaOS by 2.8 Å, and another search could end elsewhere.", "The crystals have begun to react or mix, and the values include that. These atoms have lost at least half of their shortest bonds to their own crystal, and are bonded to the other: 1 Li of LiO (from O to S).", "Alone, the slab of AgLaOS has rearranged, moving an atom of Ag by 2.9 Å, much as in the joined cell. Its bare levels are that slab's, and the work is measured against it."]}, "run_times": ["structure search with the learned potential PET-MAD and D3 (272 atoms): 860 s on 16 vCPUs (AMD EPYC).", "r²SCAN+rVV10 potentials and edges of a bulk crystal in our DFT code, 2 runs (8 atoms): 4 to 13 s each on 16 vCPUs (AMD EPYC, Intel Xeon).", "HSE06 band edges of a bulk crystal in our DFT code, 2 runs (8 atoms): 3 to 17 s each on 16 vCPUs (AMD EPYC, Intel Xeon).", "r²SCAN+rVV10 relaxation of a slab in our DFT code, 5 runs (80 to 272 atoms): 51 to 2,282 s each on 16 vCPUs (AMD EPYC, Intel Xeon).", "r²SCAN+rVV10 single point of a slab in our DFT code, 2 runs (272 atoms): 224 to 482 s each on 60 vCPUs (Intel Xeon).", "r²SCAN+rVV10 single point of a slab in our DFT code, 3 runs (80 to 192 atoms): 58 to 327 s each on 16 vCPUs (AMD EPYC, Intel Xeon)."]}